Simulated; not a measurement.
{"material": "Pm-3n W(111) on P-6m2 InSe(0001)", "family": "metals on semiconductors and insulators", "design": {"substrate": "InSe P-6m2", "film": "W Pm-3n", "fit": 1}, "method": "One abrupt interface between two stoichiometric slabs in vacuum, at 0 K, with the film strained to the substrate. Indices are on the axes of each space group's standard setting. Each crystal was relaxed beforehand in r²SCAN+rVV10 in VASP. The learned potential PET-MAD ranked its faces and endings, and with D3 chose the arrangement, and but for magnetic metals and some other magnets set the film's thinning and inner displacements and each slab's far face, which DFT holds as they are. r²SCAN+rVV10 in our DFT code (PAW, 480 eV, dipole correction) relaxed up to 6 Å on each side of the interface, and the same atoms of each slab alone, for up to three pairs of endings. The values are those of the pair with the highest work of separation less the cost of its two cuts, which is the potential's less what the bare slabs gain in DFT. Band edges are those of the unstrained bulk crystals in HSE06, plus any spin–orbit shift from r²SCAN in VASP, lined up by the atoms' potentials in each slab's middle, and followed to the interface along any field there.", "check_against_measurements": {"summary": "The barriers were compared with published measurements on 249 pairs, whatever face was measured and with a pair's two barriers related by its measured gap, and were 0.45 eV off for electrons and 0.53 for holes (root mean square), with the largest misses on wide gaps. Their differences between two substrates under one metal beat predicting none, though for electrons only narrowly without the gaps of over 5 eV, but those between two metals on one substrate didn't: they were 0.44 eV off against 0.38, though 70% of those measured at 0.2 eV or more had the right sign. The works were compared with those of 62 pairs, mostly from liquid drops on ceramics or glass and then raised by 28% (the median by which the solid metals' calculated surface energies exceed their liquids' measured surface tensions), and were 0.76 J/m² too high on average, most of all on nitrides, SiC and diamond, and their differences were worse than predicting none (1.04 against 0.54 J/m²). The dipole is unchecked. Where two metals' barriers were calculated to differ by 0.65 eV or more, the measured difference was typically a third of that, so a ranking of metals is the calculation's, and may not hold in real contacts. The 25 electron barriers that were calculated at 0.6 eV or less, with 1.5 eV or more for holes, were 0.5 eV too low on average. About a fifth of the library was added after this comparison: most of its magnets, ordered alloys and semimetals, every crystal of over 24 atoms, and those with Pr, Nd or a noble gas. Eleven electron barriers with those metals, seven of them Cr's, were then 0.77 eV off, or 0.43 without Cr on BN, which was 2.2 eV too low. Three more were stopped unfinished.", "properties": {"electron barrier": {"bar": "missed, with an error in a change of substrate of 0.63 eV, against a bar of 0.40 and 1.31 for predicting no change", "least_change_taken_as_resolved": "0.65 eV"}, "hole barrier": {"bar": "missed, with an error in a change of substrate of 0.80 eV, against a bar of 0.40 and 1.71 for predicting no change", "least_change_taken_as_resolved": "0.8 eV"}}, "failed": {"a barrier's change between two metals on one substrate": "an error of 0.44 eV, against a bar of 0.40 and 0.38 for predicting no change", "work of separation": "an error in a change of 1.04 J/m², against a bar of 0.45 and 0.54 for predicting no change"}}, "known_limit": "Against measurements of liquid metals on crystals with a gap, this method's works of separation did worse than predicting no change. They are those of ideal, clean faces, and can be many times the measured ones, above all on diamond, SiC and nitrides.", "warnings": ["Nothing tests how far the two crystals would react in time, or whether this interface could be grown. Other faces, endings or oxygen contents can give very different values."], "caution": "Some of these results are doubtful; see the notes after them.", "substrate": {"formula": "InSe", "space_group": "P-6m2", "lattice_lengths_A": [4.026, 4.026, 16.891], "face": "(0001)", "cells_in_the_ending": 1, "outer_planes_before_relaxing": "Se, In at 1.3 Å", "on_the_relaxed_bare_face": "each element's outermost atom lies at a depth of 0.0 Å for Se and 1.3 Å for In", "hse06_gap_eV": 1.1, "r2scan_rvv10_gap_without_spin_orbit_coupling_eV": 0.79, "spin_orbit_coupling_included": true, "bare_ionisation_energy_eV": 5.66, "bare_electron_affinity_eV": 4.56}, "film": {"formula": "W", "space_group": "Pm-3n", "lattice_lengths_A": [5.037, 5.037, 5.037], "face": "(111)", "cells_in_the_ending": 1, "outer_planes_before_relaxing": "W₃, W at 0.7 Å, W₃ at 1.5 Å, W at 2.2 Å", "note": "The lattice lengths are the unstrained crystal's, and the bare levels the strained film's.", "bare_work_function_eV": 4.55}, "fit": "1 cell of W(111) on 3 of InSe(0001), with [1-10] along [1-100], in 42.1 Å² and 80 atoms; the film is strained by −2.1% and −2.1% in the plane and +2.1% along its normal", "values": {"electron_barrier_eV": 0.69, "hole_barrier_eV": 0.42, "work_of_separation_J_per_m2": 2.03, "shortest_distance_across_A": 2.52, "interface_dipole_eV": -0.69}, "standard_errors": {"work_of_separation_J_per_m2": 0.01, "electron_barrier_eV": 0.05, "hole_barrier_eV": 0.05, "shortest_distance_across_A": 0.02}, "definitions": {"electron_barrier_eV": "The substrate's conduction edge less the Fermi level.", "hole_barrier_eV": "The Fermi level less the substrate's valence edge.", "work_of_separation_J_per_m2": "The energy to part the interface into two relaxed slabs, with the film still strained.", "shortest_distance_across_A": "The shortest distance between an atom of the substrate and one of the film.", "interface_dipole_eV": "How far joining raises the film's levels against the substrate's, from where a common vacuum level puts them.", "standard_errors": "Rough allowances for tied endings, a field in a slab, charge in r²SCAN's bands or a semimetal's gap on the k-mesh. They aren't statistical, and leave out the method's own error."}, "search": ["the learned potential PET-MAD, with D3's dispersion, relaxed 32 placings of 2 pairs of endings, and has a work of separation of 2.16 J/m² for this one", "InSe ends, before relaxing and in one cell of its face, in Se, In at 1.3 Å", "W ends, before relaxing and in one cell of its face, in W₃, W at 0.7 Å, W₃ at 1.5 Å, W at 2.2 Å"], "other_endings": ["in the same DFT with W ending in W, W₃ at 0.7 Å, W at 1.5 Å, W₃ at 2.2 Å, which ranks 0.03 J/m² behind: electron barrier 0.59 eV, hole barrier 0.51 eV, dipole −0.69 eV and work of separation 2.00 J/m², with a bare work function of 4.46 eV for W and W–Se nearest across (its joined cell's furthest atom, of In, moved 2.18 Å; less sure, for a rearranged joined cell)", "another pair of endings ties with the first, in this ranking or in the potential's alone, so its values could have come first"], "bonding": "shortest distance across 2.52 Å (W–Se, the film's atom first); contacts within 1.17 times their covalent radii and 0.7 Å of both atoms' shortest: W–Se 26.1 per nm² at 2.52–2.99 Å", "structure": {"cell_A": [[0.0, 6.973, 0.0], [-6.039, -3.487, 0.0], [0.0, 0.0, 57.6]], "symbols": "Se In In Se Se In In Se Se In In Se Se In In Se Se In In Se Se In In Se Se In In Se Se In In Se Se In In Se Se In In Se Se In In Se Se In In Se W W W W W W W W W W W W W W W W W W W W W W W W W W W W W W W W", "substrate_atoms": 48, "positions_from_the_learned_potential_A": [[-4.02, 0.01, 7.19], [-4.02, 2.33, 8.47], [-4.03, 2.32, 11.26], [-4.03, -0.0, 12.52], [-2.01, 1.16, 15.64], [-4.03, -0.0, 16.91], [-4.03, -0.0, 19.7], [-2.01, 1.16, 20.97], [-4.03, -0.0, 24.09], [-4.03, 2.32, 25.36], [-4.03, 2.32, 28.15], [-4.03, -0.0, 29.41], [-2.01, 1.16, 32.53], [-4.03, 0.06, 33.84], [-4.59, -1.86, 36.13], [-3.48, 4.67, 38.97], [-6.03, -3.48, 7.19], [-6.03, -1.16, 8.47], [0.0, 2.32, 11.26], [0.0, 0.0, 12.52], [-4.03, -2.32, 15.64], [0.0, 0.0, 16.91], [0.0, 0.0, 19.7], [-4.03, -2.32, 20.97], [0.0, 0.0, 24.09], [0.0, 2.32, 25.36], [0.0, 2.32, 28.15], [0.0, 0.0, 29.41], [-4.03, -2.32, 32.53], [-0.03, -0.01, 33.84], [-1.43, 5.53, 36.13], [-5.59, 0.81, 37.92], [-2.01, 3.49, 7.19], [-2.01, -1.16, 8.47], [-2.01, 5.81, 11.26], [-2.01, 3.49, 12.52], [0.0, 4.65, 15.64], [-2.01, 3.49, 16.91], [-2.01, 3.49, 19.7], [0.0, 4.65, 20.97], [-2.01, 3.49, 24.09], [-2.01, 5.81, 25.36], [-2.01, 5.81, 28.15], [-2.01, 3.49, 29.41], [0.0, 4.65, 32.53], [-2.01, 3.48, 33.85], [-3.69, 2.12, 36.1], [-1.46, 1.15, 37.66], [-1.51, 1.22, 50.41], [-4.85, 3.72, 49.88], [-2.01, 4.03, 49.88], [-3.71, -0.63, 49.88], [-5.53, 1.21, 49.26], [-6.03, -1.47, 48.52], [-2.97, 2.12, 48.51], [-1.57, -0.52, 48.52], [-3.52, 4.7, 47.66], [-0.99, 3.81, 47.0], [-4.03, 0.36, 47.0], [-5.55, 2.94, 47.0], [-1.51, 1.21, 46.25], [-2.0, 5.57, 45.52], [-5.04, -1.4, 45.52], [-3.52, 2.94, 45.52], [-5.53, 1.21, 44.78], [-3.03, 0.33, 44.02], [-6.03, -3.15, 44.02], [-1.51, 2.96, 44.02], [-3.52, 4.7, 43.29], [-4.04, 2.09, 42.58], [-1.0, 5.55, 42.58], [-5.52, -0.53, 42.57], [-1.51, 1.21, 41.83], [-5.03, 3.88, 41.03], [-2.05, 3.79, 41.06], [-3.47, -0.56, 41.06], [-5.52, 1.23, 40.38], [-0.14, 2.22, 39.61], [-3.03, 1.9, 39.63], [-1.36, -0.49, 39.65]], "relaxed_positions_A": [[-4.02, 0.01, 7.19], [-4.02, 2.33, 8.47], [-4.03, 2.32, 11.26], [-4.03, 0.0, 12.52], [-2.01, 1.16, 15.64], [-4.03, 0.0, 16.91], [-4.03, 0.0, 19.7], [-2.01, 1.16, 20.97], [-4.03, 0.0, 24.09], [-4.03, 2.32, 25.36], [-4.03, 2.32, 28.15], [-4.03, 0.0, 29.41], [-2.01, 1.16, 32.53], [-4.03, 0.04, 33.84], [-4.7, -1.79, 36.15], [-3.48, 4.68, 38.98], [-6.03, -3.48, 7.19], [-6.03, -1.16, 8.47], [0.0, 2.32, 11.26], [0.0, 0.0, 12.52], [-4.03, -2.32, 15.64], [0.0, 0.0, 16.91], [0.0, 0.0, 19.7], [-4.03, -2.32, 20.97], [0.0, 0.0, 24.09], [0.0, 2.32, 25.36], [0.0, 2.32, 28.15], [0.0, 0.0, 29.41], [-4.03, -2.32, 32.53], [-0.03, -0.01, 33.86], [-1.48, 5.48, 36.1], [-5.61, 0.85, 37.92], [-2.01, 3.49, 7.19], [-2.01, -1.16, 8.47], [-2.01, 5.81, 11.26], [-2.01, 3.49, 12.52], [0.0, 4.65, 15.64], [-2.01, 3.49, 16.91], [-2.01, 3.49, 19.7], [0.0, 4.65, 20.97], [-2.01, 3.49, 24.09], [-2.01, 5.81, 25.36], [-2.01, 5.81, 28.15], [-2.01, 3.49, 29.41], [0.0, 4.65, 32.53], [-1.99, 3.47, 33.84], [-3.75, 2.15, 36.04], [-1.5, 1.15, 37.66], [-1.51, 1.22, 50.43], [-4.85, 3.72, 49.91], [-2.01, 4.03, 49.91], [-3.71, -0.63, 49.9], [-5.54, 1.21, 49.28], [-6.03, -1.46, 48.54], [-2.98, 2.12, 48.54], [-1.57, -0.52, 48.54], [-3.52, 4.7, 47.69], [-0.99, 3.81, 47.02], [-4.03, 0.36, 47.02], [-5.56, 2.94, 47.02], [-1.51, 1.21, 46.28], [-2.01, 5.57, 45.55], [-5.04, -1.4, 45.55], [-3.53, 2.94, 45.55], [-5.54, 1.21, 44.81], [-3.03, 0.33, 44.04], [-6.03, -3.15, 44.04], [-1.51, 2.96, 44.05], [-3.52, 4.7, 43.3], [-4.04, 2.1, 42.58], [-1.0, 5.55, 42.58], [-5.53, -0.53, 42.57], [-1.51, 1.2, 41.83], [-5.03, 3.89, 41.03], [-2.05, 3.79, 41.07], [-3.48, -0.57, 41.07], [-5.53, 1.24, 40.41], [-0.17, 2.23, 39.63], [-3.04, 1.89, 39.66], [-1.34, -0.47, 39.67]], "largest_force_eV_per_A": 0.038}, "notes_on_the_results": {"warnings": ["The joined cell has rearranged, moving an atom of Se in InSe by 4.1 Å, and another search could end elsewhere.", "The crystals have begun to react or mix, and the values include that. These atoms have lost at least half of their shortest bonds to their own crystal, and are bonded to the other: 1 Se of InSe (from In to W)."]}, "run_times": ["structure search with the learned potential PET-MAD and D3 (80 atoms): 143 s on 16 vCPUs (Intel Xeon).", "r²SCAN+rVV10 potentials and edges of a bulk crystal in our DFT code (8 atoms): 7 s on 16 vCPUs (AMD EPYC).", "HSE06 band edges of a bulk crystal in our DFT code (8 atoms): 10 s on 16 vCPUs (AMD EPYC).", "r²SCAN+rVV10 relaxation of a slab in our DFT code, 5 runs (32 to 80 atoms): 65 to 1,443 s each on 16 vCPUs (Intel Xeon).", "r²SCAN+rVV10 single point of a slab in our DFT code, 5 runs (32 to 80 atoms): 46 to 839 s each on 16 vCPUs (Intel Xeon)."]}